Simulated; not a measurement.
{"series": "Slip in fcc Ru", "what_changes": "the fault or slip", "about": "These values are gathered from the members' own records, and the series may have further members that aren't given here. A pair of members is compared in the methods that have both. The methods disagree on it if two put it in opposite orders, each by more than any stated margin, and it's otherwise too close to tell if one is within that margin. Signs are counted likewise. A percentage is null where the mean size is within the margin. Agreement between methods doesn't show that they're right.", "quantities": [{"quantity": "the highest energy on the straight path, in mJ/m²", "methods_and_checks": ["r²SCAN relaxed a member in the DFT code, with plane waves and PAW, and any other functional is a single point on that structure, scaled to its own volume but for HSE06 and TASK. The energy of slip hasn't been checked against measurements."], "members": [{"member": "slip by 1/2[1 -1 0] on (1 1 0)", "r2SCAN": 1436.0, "PBEsol": 1538.0, "RPBE": 1325.0, "LDA": 1582.0}, {"member": "slip by 1/2[1 -1 0] on (1 1 1)", "note": "The free path has a cusp or a jump between two of its points, so its true top may lie between them.", "r2SCAN": 1194.0, "PBEsol": 1282.0, "RPBE": 1097.0, "LDA": 1321.0}, {"member": "slip by 1/2[1 1 0] on (0 0 1)", "r2SCAN": 1290.0, "PBEsol": 1445.0, "RPBE": 1199.0, "LDA": 1477.0}, {"member": "slip by 1/6[1 1 -2] on (1 1 1)", "r2SCAN": 558.0, "PBEsol": 596.0, "RPBE": 509.0, "LDA": 619.0}, {"member": "slip by 1/6[1 1 -2] on (1 1 1), beside an intrinsic fault, as in twinning", "r2SCAN": 187.0, "PBEsol": 241.0, "RPBE": 182.0, "LDA": 255.0}], "agreement": {"margin": 5.0, "all methods": {"on_each_member's_sign": {"agree": 5, "disagree": 0}, "on_each_pair's_order": {"agree": 10, "disagree": 0}}, "PBEsol against r2SCAN": {"on_each_member's_sign": {"agree": 5, "disagree": 0}, "on_each_pair's_order": {"agree": 10, "disagree": 0}, "mean_difference": 87.4, "mean_absolute_difference_as_percent_of_the_mean_size": 9.4, "mean_absolute_difference_in_changes_between_members_as_percent_of_their_mean_size": 8.7}, "RPBE against r2SCAN": {"on_each_member's_sign": {"agree": 5, "disagree": 0}, "on_each_pair's_order": {"agree": 10, "disagree": 0}, "mean_difference": -70.6, "mean_absolute_difference_as_percent_of_the_mean_size": 7.6, "mean_absolute_difference_in_changes_between_members_as_percent_of_their_mean_size": 8.0}, "LDA against r2SCAN": {"on_each_member's_sign": {"agree": 5, "disagree": 0}, "on_each_pair's_order": {"agree": 10, "disagree": 0}, "mean_difference": 118.0, "mean_absolute_difference_as_percent_of_the_mean_size": 12.6, "mean_absolute_difference_in_changes_between_members_as_percent_of_their_mean_size": 10.2}}}, {"quantity": "the highest energy on the path that relaxes sideways, in mJ/m²", "methods_and_checks": ["r²SCAN relaxed a member in the DFT code, with plane waves and PAW, and any other functional is a single point on that structure, scaled to its own volume but for HSE06 and TASK. The energy of slip hasn't been checked against measurements."], "members": [{"member": "slip by 1/2[1 -1 0] on (1 1 1)", "note": "The free path has a cusp or a jump between two of its points, so its true top may lie between them.", "r2SCAN": 545.0, "PBEsol": 585.0, "RPBE": 499.0, "LDA": 607.0}, {"member": "slip by 1/6[1 1 -2] on (1 1 1), beside an intrinsic fault, as in twinning", "r2SCAN": 187.0, "PBEsol": 241.0, "RPBE": 182.0, "LDA": 255.0}], "agreement": {"margin": 5.0, "all methods": {"on_each_member's_sign": {"agree": 2, "disagree": 0}, "on_each_pair's_order": {"agree": 1, "disagree": 0}}, "PBEsol against r2SCAN": {"on_each_member's_sign": {"agree": 2, "disagree": 0}, "on_each_pair's_order": {"agree": 1, "disagree": 0}, "mean_difference": 47.0, "mean_absolute_difference_as_percent_of_the_mean_size": 12.8, "mean_absolute_difference_in_changes_between_members_as_percent_of_their_mean_size": 3.9}, "RPBE against r2SCAN": {"on_each_member's_sign": {"agree": 2, "disagree": 0}, "on_each_pair's_order": {"agree": 1, "disagree": 0}, "mean_difference": -25.5, "mean_absolute_difference_as_percent_of_the_mean_size": 7.0, "mean_absolute_difference_in_changes_between_members_as_percent_of_their_mean_size": 11.5}, "LDA against r2SCAN": {"on_each_member's_sign": {"agree": 2, "disagree": 0}, "on_each_pair's_order": {"agree": 1, "disagree": 0}, "mean_difference": 65.0, "mean_absolute_difference_as_percent_of_the_mean_size": 17.8, "mean_absolute_difference_in_changes_between_members_as_percent_of_their_mean_size": 1.7}}}]}